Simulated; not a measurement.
{"series": "Single impacts of Ar on amorphous SiO₂ with 1.4 free OH per nm², along the normal, aimed at a point 0.1 Å from the middle of the widest gap between the top atoms", "what_changes": "the impact's energy", "about": "These values are gathered from the members' own records, and the series may have further members that aren't given here. A pair of members is compared in the methods that have both. The methods disagree on it if two put it in opposite orders, each by more than any stated margin, and it's otherwise too close to tell if one is within that margin. Signs are counted likewise. A percentage is null where the mean size is within the margin. Agreement between methods doesn't show that they're right.", "quantities": [{"quantity": "the share of its energy that the projectile takes away, in %", "methods_and_checks": ["Each value is from one trajectory of a neutral atom into a slab at rest, by Born–Oppenheimer dynamics in VASP in the functional that is named. It hasn't been checked against measurements. The periodic cells are small, which can change what leaves and the damage. Such cells were tested against much larger ones with Ar, on a learned potential. Where either cell lost an atom off its top, both lost as many in about 70%. The counts of broken bonds differed by 28% of their mean. Bonds are judged by distance."], "members": [{"member": "15 eV", "note": "In r²SCAN: The Ar is reflected, and keeps 1.92 eV (12.8% of its energy). Nothing else leaves within 312 fs. No bond is left broken or new. Its own record lists a doubt.", "r²SCAN": 12.8, "PBEsol": 11.3, "RPBE": 12.9}, {"member": "25 eV", "note": "In r²SCAN: The Ar is reflected, and keeps 3.84 eV (15.4% of its energy). Nothing else leaves within 322 fs. No bond is left broken or new. Its own record lists a doubt.", "r²SCAN": 15.4}, {"member": "35 eV", "note": "In r²SCAN: The Ar hasn't left by the end, when it's 6.6 Å beneath the host's top, with 2.0 eV of kinetic energy. It's going down, with 0.4 eV along the normal. Knocked out through the back: O. The computing time ran out before the impact was over, so the slab wasn't relaxed. The run in r²SCAN was stopped early, at 334 fs. Its own record lists a doubt."}, {"member": "50 eV", "note": "In r²SCAN: The Ar goes right through the slab, and keeps 1.06 eV (2.1% of its energy). Knocked out through the back: O. The impact reaches the slab's back, so the slab wasn't relaxed. Its own record lists a doubt."}, {"member": "75 eV", "note": "In r²SCAN: The Ar goes right through the slab, and keeps 11.71 eV (15.6% of its energy). Knocked out through the back: O. The impact reaches the slab's back, so the slab wasn't relaxed. Its own record lists a doubt."}]}, {"quantity": "the projectile's greatest depth beneath the host's highest atom, in Å", "methods_and_checks": ["Each value is from one trajectory of a neutral atom into a slab at rest, by Born–Oppenheimer dynamics in VASP in the functional that is named. It hasn't been checked against measurements."], "members": [{"member": "15 eV", "note": "Its own record lists a doubt.", "r²SCAN": 2.78, "PBEsol": 2.73, "RPBE": 2.62}, {"member": "25 eV", "note": "Its own record lists a doubt.", "r²SCAN": 3.56}, {"member": "35 eV", "note": "In PBEsol and RPBE it goes right through the slab, as it might yet have in r²SCAN. The run in r²SCAN was stopped early, at 334 fs. Its own record lists a doubt."}, {"member": "50 eV", "note": "It goes right through the slab. Its own record lists a doubt."}, {"member": "75 eV", "note": "It goes right through the slab. Its own record lists a doubt."}]}, {"quantity": "the greatest kinetic energy of any of the slab's atoms, in eV", "methods_and_checks": ["Each value is from one trajectory of a neutral atom into a slab at rest, by Born–Oppenheimer dynamics in VASP in the functional that is named. It hasn't been checked against measurements."], "members": [{"member": "15 eV", "note": "Its own record lists a doubt.", "r²SCAN": 4.36, "PBEsol": 4.71, "RPBE": 4.39}, {"member": "25 eV", "note": "Its own record lists a doubt.", "r²SCAN": 8.01}, {"member": "35 eV", "note": "The run in r²SCAN was stopped early, at 334 fs. Its own record lists a doubt.", "PBEsol": 12.1, "RPBE": 12.11}, {"member": "50 eV", "note": "Its own record lists a doubt.", "r²SCAN": 16.12}, {"member": "75 eV", "note": "Its own record lists a doubt.", "r²SCAN": 21.73}]}, {"quantity": "the potential energy at the step with the greatest force on the projectile, in eV", "methods_and_checks": ["Single points in VASP on structures from one r²SCAN trajectory for each member, counted from the slab at rest and the projectile far away. All the methods share those structures, and what an impact leaves is partly chance, so their agreement doesn't make a jump between members a trend. No such energy has been checked against a measurement."], "members": [{"member": "15 eV", "note": "Its own record lists a doubt.", "r²SCAN": 5.35, "r²SCAN+rVV10": 5.17, "PBEsol": 4.97, "RPBE": 5.92, "HSE06": 5.44}, {"member": "25 eV", "note": "Its own record lists a doubt.", "r²SCAN": 8.14, "r²SCAN+rVV10": 7.96, "PBEsol": 7.61, "RPBE": 8.69}, {"member": "35 eV", "note": "The run in r²SCAN was stopped early, at 334 fs. Its own record lists a doubt."}, {"member": "50 eV", "note": "Its own record lists a doubt.", "r²SCAN": 14.03, "r²SCAN+rVV10": 13.84, "PBEsol": 13.22, "RPBE": 14.52}, {"member": "75 eV", "note": "Its own record lists a doubt.", "r²SCAN": 18.71, "r²SCAN+rVV10": 18.52, "PBEsol": 17.65, "RPBE": 19.12}], "agreement": {"margin": 0.2, "all methods": {"on_each_member's_sign": {"agree": 4, "disagree": 0}, "on_each_pair's_order": {"agree": 6, "disagree": 0}}, "r²SCAN+rVV10 against r²SCAN": {"on_each_member's_sign": {"agree": 4, "disagree": 0}, "on_each_pair's_order": {"agree": 6, "disagree": 0}, "mean_difference": -0.185, "mean_absolute_difference_as_percent_of_the_mean_size": 1.6, "mean_absolute_difference_in_changes_between_members_as_percent_of_their_mean_size": 0.1}, "PBEsol against r²SCAN": {"on_each_member's_sign": {"agree": 4, "disagree": 0}, "on_each_pair's_order": {"agree": 6, "disagree": 0}, "mean_difference": -0.695, "mean_absolute_difference_as_percent_of_the_mean_size": 6.0, "mean_absolute_difference_in_changes_between_members_as_percent_of_their_mean_size": 5.0}, "RPBE against r²SCAN": {"on_each_member's_sign": {"agree": 4, "disagree": 0}, "on_each_pair's_order": {"agree": 6, "disagree": 0}, "mean_difference": 0.505, "mean_absolute_difference_as_percent_of_the_mean_size": 4.4, "mean_absolute_difference_in_changes_between_members_as_percent_of_their_mean_size": 1.2}}}]}